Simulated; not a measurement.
{"reaction": "MoI4 + SiCl3 → MoI3 + SiCl3I", "what": "Abstraction in the gas: SiCl3 takes I from Mo.", "about": "One reaction of two uncharged molecules in the gas. The first is a precursor for atomic layer or chemical vapour deposition, a fragment of one or the product of its earlier exchanges, and the other a co-reactant, etchant, by-product or radical that it may meet. Such reactions run where doses overlap, and are only analogues of those on a surface. The reaction was listed by rule, so the same pair may react faster in another way, and its molecules may never have been made. Each is taken as a monomer, though some, such as BH3 and many of Al's, dimerise. Formulas show which atoms are joined, and no multiple bonds.", "method": {"program": "PySCF 2.15.1, in Gaussian basis sets with density fitting. Elements beyond Kr have scalar-relativistic core potentials, and lighter ones no relativity.", "search": "The learned potential OrbMol-v2 searched each molecule's shapes, conformers and spins. It sought the path from random guesses with the bonds half made, and by drawing the free molecules together, and followed each saddle down on both sides. Isomers of one complex are taken to interconvert freely.", "structures": "The lowest few forms of each molecule and the lowest path's saddles were relaxed in ωB97X-D3(BJ), in def2-TZVP with def2-SVP on C and H. So were that path's intermediates, and the reactants' complex and the deepest one where the potential binds them by over 34 kJ/mol, in one whole spin. That functional also gave the harmonic vibrations (by finite differences), the dipoles, the Mayer bond orders and the Hirshfeld charges, whose free atoms are spherical, spin-restricted Hartree–Fock ones.", "energies": "Single points on those structures in def2-TZVPD, with no counterpoise correction. ωB97M-V is the main method, and each molecule has the spin that is lowest in it. Open shells are unrestricted, and so is a singlet saddle, pair's complex or molecule with a partly filled d shell, where ωB97X-D3(BJ) finds that lower. Those states were tested for stability only in that functional, from which the others start. The d⁰ molecules of Cr, Ru and Os were tested too, unless a doubt says otherwise, but are taken as open shells only where all four functionals prefer that by 8 kJ/mol or more, since exact exchange favours it. Other singlet molecules are restricted and untested. r²SCAN has no exact exchange, and usually puts barriers too low. Spin–orbit coupling is left out, but for the levels of free O, OH and halogen atoms, which are from separate first-order PBE0 runs in our DFT code.", "CCSD(T)": "On restricted Hartree–Fock orbitals with a frozen core, in def2-TZVPP, plus MP2's change on going to def2-QZVPP. It isn't extrapolated to a complete basis. Transition metals' outer s and p shells, and the d shells of Ga to Br and In to I, are correlated in these valence bases with no counterpoise correction, which overbinds their saddles and complexes (by up to 26 kJ/mol, or 39%, in a few tests in MP2).", "thermal_terms": "Ideal gases at 1 bar, of rigid rotors with unscaled harmonic vibrations, each in one conformer. The entropy of modes under about 100 cm⁻¹ is damped by Grimme's formula. All the methods share these terms.", "rates": "Transition-state theory from the free reactants over each saddle, with Eckart's tunnelling. That is in series with their meeting, as hard spheres 5 Å across, and with the products' parting, by detailed balance with such a meeting (or for a single product, with its falling apart at kT/h). They're forward rates, in the limit of high pressure, with any complex in a steady state. An error of 10 kJ/mol changes one eightfold at 300 °C. The shared entropies' error can be tenfold too, and isn't in the spread."}, "known_errors": ["Against measurements on small molecules, ωB97M-V missed three of our five marks. Its reaction enthalpies are off by 7 kJ/mol on average (8%) in 27 cases with no transition metal, which passed, and by 20 (24%) in 14 with one, which missed. Its 16 rates of abstraction are off threefold on average, which passed. Its 12 other rates are off twentyfold, and their changes between like cases by 106%, which missed. The worst are its only two of transition metals: Ti(NMe2)4 with NH3 is ten million times too slow, for no known reason, and Fe(CO)4 with H2, which changes spin, 20,000 times too fast. Its 20 activation energies are off by 7 kJ/mol (42%), which missed. In that order CCSD(T), which lacks that Ti case, is off by 6%, 16%, elevenfold, eightfold and 21%. Four more cases have no calculated rate. Nearly all the rates are of silanes and germanes, and none is of Mo, W, Ru, Rh or Ir, nor of an exchange between centres, a silylation, an addition to an oxo or a transfer of O.", "In 47 random cases with a rate, most of them small, a separate search from other random starts gave one over ten times higher in 1 (2%), by 300,000 times, and over ten times lower in 2.", "DFT refines only the potential's lowest saddle for a stage, unless that fails. "], "molecules": {"MoI4": {"spin": "triplet", "other_spins_over_it_kJ_mol": {"singlet, as one determinant that mixes spins (⟨S²⟩ is 1.01 in ωB97M-V), so the pure spin's gap can be twice this": {"ωB97M-V": 33.4, "PW6B95-D3(BJ)": 30.6, "PBE0-D3(BJ)": 33.5, "r²SCAN-D4": 39.8}}, "reacting_bonds": ["Mo–I 2.53 Å, order 1.28"], "charges_e": ["Mo +0.34"], "dipole_D": 0.0, "symmetry_number": 12}, "SiCl3": {"spin": "doublet", "dipole_D": 0.59, "symmetry_number": 3}, "MoI3": {"spin": "quartet", "charges_e": ["Mo +0.35"], "dipole_D": 0.0, "symmetry_number": 6}, "SiCl3I": {"spin": "singlet", "reacting_bonds": ["Si–I 2.39 Å, order 1.24"], "charges_e": ["Si +0.29"], "dipole_D": 0.48, "symmetry_number": 3}}, "reaction_enthalpy_at_298_K_kJ_mol": {"ωB97M-V": -108.1, "PW6B95-D3(BJ)": -67.7, "PBE0-D3(BJ)": -73.1, "r²SCAN-D4": -54.3, "CCSD(T)": -83.1, "range": "53.8 kJ/mol, 70% of their mean size", "signs": "agree"}, "of_which_zero_point_kJ_mol": 1.7, "reaction_entropy_at_298_K_J_mol_K": 8.3, "ωB97M-V_reaction_free_energy_at_1_bar_kJ_mol": {"100 °C": -111.6, "200 °C": -113.1, "300 °C": -114.6, "400 °C": -116.2}, "paths": [{"whole_spin": "quartet", "tries": 128, "path": "The lowest that one search found. A lower one may exist.", "another_search": "Those tries were in two searches, of which the other gave a path that DFT didn't confirm whole.", "stages": [{"saddle_between": "the reactants' complex and the products' complex, by descents in DFT", "imaginary_mode_cm-1": "108i", "enthalpy_over_the_free_reactants_at_298_K_kJ_mol": {"ωB97M-V": -42.3, "PW6B95-D3(BJ)": -35.7, "PBE0-D3(BJ)": -29.8, "r²SCAN-D4": 1.4, "range": "43.7 kJ/mol, 160% of their mean size", "signs": "too near zero to tell"}, "of_which_zero_point_kJ_mol": 3.0, "entropy_at_298_K_J_mol_K": -185.9, "parting": ["Mo–I 2.67 Å, order 0.76"], "forming": ["Si–I 2.57 Å, order 0.79"], "other_bonds_between_the_two": ["Mo–Si 3.03 Å, order 0.28"], "charge_on_the_first_reactants_atoms_e": -0.02, "spin_on_them": 2.84, "structure_Å": "Mo 0.00 0.00 0.00; I 2.56 -0.17 -0.18; I -0.33 -0.12 2.56; I -0.72 -1.42 -2.03; I -1.66 2.04 -0.43; Cl -2.80 -1.98 0.80; Si -3.01 -0.03 0.28; Cl -4.25 -0.06 -1.33; Cl -3.96 0.83 1.85"}], "lowest_complexes_found": [{"what": "the products' complex", "enthalpy_over_the_free_reactants_at_298_K_kJ_mol": {"ωB97M-V": -135.5, "PW6B95-D3(BJ)": -106.2, "PBE0-D3(BJ)": -104.5, "r²SCAN-D4": -67.3, "range": "68.2 kJ/mol, 66% of their mean size", "signs": "agree"}, "entropy_at_298_K_J_mol_K": -167.1, "parting": ["Mo–I 2.84 Å, order 0.45"], "forming": ["Si–I 2.41 Å, order 1.10"], "other_bonds_between_the_two": ["Mo–Cl 2.70 Å, order 0.30"], "charge_on_the_first_reactants_atoms_e": -0.23, "spin_on_them": 2.94}, {"what": "the reactants' complex", "enthalpy_over_the_free_reactants_at_298_K_kJ_mol": {"ωB97M-V": -65.1, "PW6B95-D3(BJ)": -76.3, "PBE0-D3(BJ)": -69.9, "r²SCAN-D4": -44.3, "range": "32.0 kJ/mol, 50% of their mean size", "signs": "agree"}, "entropy_at_298_K_J_mol_K": -183.4, "parting": ["Mo–I 2.54 Å, order 1.23"], "forming": ["Si–I 3.25 Å, order 0.12"], "other_bonds_between_the_two": ["Mo–Si 2.69 Å, order 0.48"], "charge_on_the_first_reactants_atoms_e": 0.11, "spin_on_them": 2.62}]}], "rates": {"°C": [100, 200, 300, 400], "log10_rate_constant_cm3_per_molecule_and_s": {"ωB97M-V": [-10.4, -11.4, -12.1, -12.6], "PW6B95-D3(BJ)": [-11.2, -12.1, -12.7, -13.1], "PBE0-D3(BJ)": [-12.0, -12.8, -13.3, -13.6], "r²SCAN-D4": [-16.4, -16.2, -16.1, -16.0], "range": [6.0, 4.8, 4.0, 3.4]}, "ωB97M-V_log10_chance_per_collision": [-0.7, -1.8, -2.5, -3.1], "ωB97M-V_limited_at_300_°C_by": "a saddle", "ωB97M-V_tunnelling_factor_at_the_highest_saddle": [1.0, 1.0, 1.0, 1.0]}, "doubts": ["Some of these results are doubtful; see the notes after them."], "notes_on_the_results": {"doubts": ["Its highest saddle lies below the free reactants in electronic energy, where transition-state theory overstates the rate. No barrier was sought on the way into the complex before it."]}, "run_times": ["search over shapes, conformers and spins, with the learned potential OrbMol-v2, 4 runs (4 to 5 atoms): 12 to 13 s each on 4 vCPUs (AMD EPYC, Intel Xeon).", "ωB97X-D3(BJ) relaxations and vibrations, and single points in four functionals, in PySCF, 2 runs (4 to 5 atoms): 1,484 to 7,653 s each on 16 vCPUs (AMD EPYC).", "ωB97X-D3(BJ) relaxations and vibrations, and single points in four functionals, in PySCF (4 atoms): 217 s on 4 vCPUs (AMD EPYC).", "ωB97X-D3(BJ) relaxations and vibrations, and single points in four functionals, in PySCF (5 atoms): 157 s on 8 vCPUs (AMD EPYC).", "search for a reaction's path, with the learned potential OrbMol-v2, 2 runs (9 atoms): 147 to 152 s each on 16 vCPUs (AMD EPYC, Intel Xeon).", "ωB97X-D3(BJ) single points along a path, and a saddle search from its top, in PySCF (9 atoms): 16,211 s on 16 vCPUs (AMD EPYC).", "ωB97X-D3(BJ) relaxation of a complex, its vibrations, and single points in four functionals, in PySCF, 2 runs (9 atoms): 4,345 to 4,520 s each on 16 vCPUs (AMD EPYC, Intel Xeon).", "ωB97X-D3(BJ) saddle search and vibrations, and single points in four functionals, in PySCF (9 atoms): 10,622 s on 16 vCPUs (Intel Xeon).", "CCSD(T) in a triple-zeta basis, and MP2 in that and a quadruple-zeta one, in PySCF (5 atoms): 5,067 s on 32 vCPUs (AMD EPYC).", "CCSD(T) in a triple-zeta basis, and MP2 in that and a quadruple-zeta one, in PySCF, 2 runs (4 to 5 atoms): 302 to 537 s each on 8 vCPUs (AMD EPYC).", "CCSD(T) in a triple-zeta basis, and MP2 in that and a quadruple-zeta one, in PySCF (4 atoms): 3,621 s on 16 vCPUs (Intel Xeon)."]}